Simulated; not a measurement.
{"material": "Fm-3m Co(100) on Cmce Bi₂TeO₆(010)", "family": "metals on semiconductors and insulators", "design": {"substrate": "Bi2TeO6", "film": "Co Fm-3m", "fit": 1}, "method": "One abrupt interface between two stoichiometric slabs in vacuum, at 0 K, with the film strained to the substrate. Each crystal was relaxed beforehand in r²SCAN+rVV10 in VASP. The learned potential PET-MAD ranked its faces and endings, and with D3 chose the arrangement, and but for a ferromagnet set the film's thinning and inner displacements and each slab's far face, which DFT holds as they are. r²SCAN+rVV10 in our DFT code (PAW, 480 eV, dipole correction) relaxed up to 6 Å on each side of the interface, and the same atoms of each slab alone, for up to three pairs of endings. The values are those of the pair with the highest work of separation less what its two cuts cost in the potential. Band edges are those of the unstrained bulk crystals in HSE06, plus any spin–orbit shift from r²SCAN in VASP, lined up by the atoms' potentials in each slab's middle, and followed to the interface along any field there.", "check_against_measurements": {"summary": "The barriers were compared with published measurements on 249 pairs, whatever face was measured and with a pair's two barriers related by its measured gap, and were 0.45 eV off for electrons and 0.53 for holes (root mean square), with the largest misses on wide gaps. Their differences between two substrates under one metal beat predicting none, though for electrons only narrowly without the gaps of over 5 eV, but those between two metals on one substrate didn't: they were 0.44 eV off against 0.38, though 70% of those measured at 0.2 eV or more had the right sign. The works were compared with those of 62 pairs, mostly from liquid drops on ceramics or glass and then raised by 28% (the median by which the solid metals' calculated surface energies exceed their liquids' measured surface tensions), and were 0.76 J/m² too high on average, most of all on nitrides, SiC and diamond, and their differences were worse than predicting none (1.04 against 0.54 J/m²). The dipole is unchecked. Where two metals' barriers were calculated to differ by 0.65 eV or more, the measured difference was typically a third of that, so a ranking of metals is the calculation's, and may not hold in real contacts. The 25 electron barriers that were calculated at 0.6 eV or less, with 1.5 eV or more for holes, were 0.5 eV too low on average. About a fifth of the library was added after this comparison: most of its magnets, ordered alloys and semimetals, every crystal of over 24 atoms, and those with Pr, Nd or a noble gas. Eleven electron barriers with those metals, seven of them Cr's, were then 0.77 eV off, or 0.43 without Cr on BN, which was 2.2 eV too low. Three more were stopped unfinished.", "properties": {"electron barrier": {"bar": "missed, with an error in a change of substrate of 0.63 eV, against a bar of 0.40 and 1.31 for predicting no change", "least_change_taken_as_resolved": "0.65 eV"}, "hole barrier": {"bar": "missed, with an error in a change of substrate of 0.80 eV, against a bar of 0.40 and 1.71 for predicting no change", "least_change_taken_as_resolved": "0.8 eV"}}, "failed": {"a barrier's change between two metals on one substrate": "an error of 0.44 eV, against a bar of 0.40 and 0.38 for predicting no change", "work of separation": "an error in a change of 1.04 J/m², against a bar of 0.45 and 0.54 for predicting no change"}}, "warnings": ["Nothing tests whether the two crystals would react, or whether this interface could be grown. Other faces, endings or oxygen contents can give very different values."], "caution": "Some of these results are doubtful; see the notes after them.", "substrate": {"formula": "Bi2TeO6", "space_group": "Cmce", "lattice_lengths_A": [5.362, 16.491, 5.373], "face": "(010)", "cells_in_the_ending": 1, "outer_planes_before_relaxing": "O₂, Bi₂ at 1.3 Å, O₂ at 2.3 Å", "hse06_gap_eV": 2.97, "spin_orbit_coupling_included": true, "bare_ionisation_energy_eV": 8.22, "bare_electron_affinity_eV": 5.25}, "film": {"formula": "Co", "space_group": "Fm-3m", "lattice_lengths_A": [3.502, 3.502, 3.502], "face": "(100)", "cells_in_the_ending": 1, "outer_planes_before_relaxing": "Co, Co at 1.8 Å", "bare_work_function_eV": 4.57}, "fit": "5 cells of Co(100) on 1 of Bi₂TeO₆(010), with [031] along [100], in 28.8 Å² and 89 atoms; the film is strained by −3.0% and −3.2% in the plane and +3.4% along its normal", "values": {"electron_barrier_eV": 0.21, "hole_barrier_eV": 2.75, "work_of_separation_J_per_m2": 1.83, "shortest_distance_across_A": 1.89, "interface_dipole_eV": -0.89}, "standard_errors": {}, "definitions": {"electron_barrier_eV": "The substrate's conduction edge less the Fermi level.", "hole_barrier_eV": "The Fermi level less the substrate's valence edge.", "work_of_separation_J_per_m2": "The energy to part the interface into two relaxed slabs, with the film still strained.", "shortest_distance_across_A": "The shortest distance between an atom of the substrate and one of the film.", "interface_dipole_eV": "How far joining raises the film's levels against the substrate's, from where a common vacuum level puts them."}, "search": ["the learned potential PET-MAD, with D3's dispersion, relaxed 32 placings, and has a work of separation of 2.32 J/m² for this one", "Bi₂TeO₆ ends, before relaxing and in one cell of its face, in O₂, Bi₂ at 1.3 Å, O₂ at 2.3 Å", "the potential has no spin, and was given Ni in place of Co", "in the search, ferromagnetic Co kept its bulk's structure throughout"], "other_endings": [], "bonding": "shortest distance across 1.89 Å (Co–O, the film's atom first); contacts within 1.17 times their covalent radii and 0.7 Å of both atoms' shortest: Co–O 13.9 per nm² at 1.89–2.02 Å, Co–Bi 3.5 per nm² at 2.61 Å", "structure": {"cell_A": [[5.362, 0.0, 0.0], [0.0, 5.373, 0.0], [0.0, 0.0, 50.4]], "symbols": "O O Bi Bi O O O O Te Te O O O O Bi Bi O O O O Bi Bi O O O O Te Te O O O O Bi Bi O O O O Bi Bi O O O O Te Te O O O O Bi Bi O O Co Co Co Co Co Co Co Co Co Co Co Co Co Co Co Co Co Co Co Co Co Co Co Co Co Co Co Co Co Co Co Co Co Co Co", "substrate_atoms": 54, "positions_from_the_learned_potential_A": [[3.95, 1.72, 6.69], [1.27, 0.97, 6.69], [2.91, 0.31, 7.74], [0.22, 2.38, 7.75], [2.53, 2.12, 9.02], [5.21, 0.56, 9.02], [4.23, 3.77, 10.34], [1.54, 4.29, 10.33], [2.64, 2.68, 10.83], [5.32, 0.0, 10.83], [1.06, 1.59, 11.29], [3.74, 1.1, 11.29], [2.68, 3.08, 12.66], [5.36, 4.98, 12.66], [2.68, 5.32, 13.68], [5.36, 2.74, 13.68], [1.34, 4.03, 14.94], [4.02, 4.03, 14.94], [1.34, 1.34, 14.98], [4.02, 1.34, 14.98], [0.0, 0.05, 16.25], [2.68, 2.63, 16.25], [5.36, 2.29, 17.26], [2.68, 0.39, 17.26], [1.34, 4.03, 18.65], [4.02, 4.03, 18.65], [5.36, 2.69, 19.09], [2.68, 0.0, 19.09], [4.02, 1.34, 19.53], [1.34, 1.34, 19.53], [5.36, 3.08, 20.91], [2.68, 4.98, 20.91], [5.36, 5.32, 21.92], [2.68, 2.74, 21.92], [4.02, 4.03, 23.19], [1.34, 4.03, 23.19], [4.02, 1.34, 23.23], [1.34, 1.34, 23.23], [2.68, 0.05, 24.5], [0.0, 2.63, 24.5], [2.68, 2.29, 25.51], [5.36, 0.39, 25.51], [4.34, 3.75, 26.94], [1.69, 4.34, 27.01], [2.72, 2.7, 27.35], [0.03, 5.37, 27.35], [1.14, 1.61, 27.86], [3.8, 1.07, 27.87], [2.89, 3.24, 29.22], [0.15, 4.84, 29.2], [2.33, 5.27, 29.98], [5.02, 2.78, 30.54], [1.45, 3.81, 31.39], [3.99, 5.01, 31.47], [4.24, 3.81, 43.71], [3.71, 2.2, 41.9], [4.24, 3.81, 40.09], [3.71, 2.2, 38.28], [4.24, 3.81, 36.47], [3.71, 2.2, 34.66], [4.24, 3.81, 32.85], [5.32, 1.66, 43.71], [4.78, 0.05, 41.9], [5.32, 1.66, 40.09], [4.78, 0.05, 38.28], [5.32, 1.66, 36.47], [4.78, 0.05, 34.66], [5.32, 1.66, 32.85], [2.1, 2.74, 43.71], [1.56, 1.12, 41.9], [2.1, 2.74, 40.09], [1.56, 1.12, 38.28], [2.1, 2.74, 36.47], [1.56, 1.12, 34.66], [2.1, 2.74, 32.85], [3.17, 0.59, 43.71], [2.63, 4.35, 41.9], [3.17, 0.59, 40.09], [2.63, 4.35, 38.28], [3.17, 0.59, 36.47], [2.63, 4.35, 34.66], [3.17, 0.59, 32.85], [1.03, 4.89, 43.71], [0.49, 3.27, 41.9], [1.03, 4.89, 40.09], [0.49, 3.27, 38.28], [1.03, 4.89, 36.47], [0.49, 3.27, 34.66], [1.03, 4.89, 32.85]], "relaxed_positions_A": [[3.95, 1.72, 6.69], [1.27, 0.97, 6.69], [2.91, 0.31, 7.74], [0.22, 2.38, 7.75], [2.53, 2.12, 9.02], [5.21, 0.56, 9.02], [4.23, 3.77, 10.34], [1.54, 4.29, 10.33], [2.64, 2.68, 10.83], [5.32, 0.0, 10.83], [1.06, 1.59, 11.29], [3.74, 1.1, 11.29], [2.68, 3.08, 12.66], [5.36, 4.98, 12.66], [2.68, 5.32, 13.68], [5.36, 2.74, 13.68], [1.34, 4.03, 14.94], [4.02, 4.03, 14.94], [1.34, 1.34, 14.98], [4.02, 1.34, 14.98], [0.0, 0.05, 16.25], [2.68, 2.63, 16.25], [5.36, 2.29, 17.26], [2.68, 0.39, 17.26], [1.34, 4.03, 18.65], [4.02, 4.03, 18.65], [5.36, 2.69, 19.09], [2.68, 0.0, 19.09], [4.02, 1.34, 19.53], [1.34, 1.34, 19.53], [5.36, 3.08, 20.91], [2.68, 4.98, 20.91], [5.36, 5.32, 21.92], [2.68, 2.74, 21.92], [4.02, 4.03, 23.19], [1.34, 4.03, 23.19], [4.02, 1.34, 23.23], [1.34, 1.34, 23.23], [2.68, 0.05, 24.5], [0.0, 2.63, 24.5], [2.68, 2.29, 25.51], [5.36, 0.39, 25.51], [4.31, 3.78, 26.89], [1.67, 4.31, 26.97], [2.73, 2.69, 27.33], [0.04, 5.37, 27.34], [1.16, 1.6, 27.79], [3.81, 1.08, 27.79], [2.87, 3.17, 29.18], [0.12, 4.88, 29.14], [2.41, 5.22, 29.9], [5.19, 2.6, 30.64], [1.44, 3.93, 31.35], [3.93, 5.14, 31.48], [4.22, 3.81, 43.79], [3.68, 2.2, 41.98], [4.22, 3.81, 40.16], [3.68, 2.2, 38.35], [4.22, 3.8, 36.54], [3.66, 2.22, 34.74], [4.2, 3.8, 32.87], [5.29, 1.66, 43.79], [4.76, 0.05, 41.98], [5.29, 1.66, 40.16], [4.76, 0.05, 38.35], [5.29, 1.66, 36.54], [4.75, 0.03, 34.77], [5.31, 1.65, 33.07], [2.07, 2.73, 43.79], [1.54, 1.12, 41.98], [2.07, 2.73, 40.16], [1.54, 1.12, 38.35], [2.07, 2.74, 36.55], [1.55, 1.12, 34.77], [2.06, 2.69, 32.82], [3.15, 0.59, 43.79], [2.61, 4.35, 41.98], [3.15, 0.59, 40.16], [2.61, 4.35, 38.35], [3.15, 0.58, 36.54], [2.6, 4.35, 34.71], [3.18, 0.64, 32.98], [1.0, 4.88, 43.79], [0.47, 3.27, 41.98], [1.0, 4.88, 40.16], [0.47, 3.27, 38.35], [1.01, 4.88, 36.54], [0.46, 3.27, 34.71], [1.01, 4.92, 32.98]], "largest_force_eV_per_A": 0.066}, "notes_on_the_results": {"known_limit": "An outer plane is only partly filled on Bi₂TeO₆(010) (which keeps O₂ of a plane of O₄). Such a face's bare levels may be far from a real surface's, and so may the line-up where the crystals hardly bond. The crystals have begun to react or mix, which the values include, where atoms have lost at least half of their shortest bonds to their own crystal and are bonded to the other: 1 O of Bi₂TeO₆ (from Bi to Co). Against measurements of liquid metals on crystals with a gap, this method's works of separation did worse than predicting no change. They are those of ideal, clean faces, and can be many times the measured ones, above all on diamond, SiC and nitrides. Our DFT code often warns that a k-mesh, which is shifted off Γ, lacks the crystal's symmetry. For 107 bulk crystals with that warning, the HSE06 gaps were within 0.1 eV of VASP's. Its effect on the slabs is untested. ", "warnings": ["The slab of Bi₂TeO₆ carries a field, by which its levels are put 0.25 eV lower at the interface than in its middle. The values are less sure for that."]}, "run_times": ["structure search with the learned potential PET-MAD and D3 (89 atoms): 243 s on 16 vCPUs (AMD EPYC).", "r²SCAN+rVV10 potentials and edges of a bulk crystal in our DFT code (18 atoms): 8 s on 16 vCPUs (AMD EPYC).", "HSE06 band edges of a bulk crystal in our DFT code (18 atoms): 26 s on 16 vCPUs (Intel Xeon).", "r²SCAN+rVV10 relaxation of a slab in our DFT code, 3 runs (35 to 89 atoms): 52 to 1,816 s each on 16 vCPUs (AMD EPYC, Intel Xeon).", "r²SCAN+rVV10 single point of a slab in our DFT code, 3 runs (35 to 89 atoms): 22 to 492 s each on 16 vCPUs (AMD EPYC, Intel Xeon)."]}